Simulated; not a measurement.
{"property": "wetting of a surface by a metal: the energies of its first pseudomorphic layers", "metal": "Ru", "substrate": "bare θ-TaN(0001), ending in Ta", "series": ["Whole layers on bare θ-TaN(0001), ending in Ta, by the metal", "Whole layers of Ru, by the substrate"], "slab": "The slab was cut from the bulk crystal, with 7 atomic layers, and Ta outermost on both sides. The lowest 3 are held at the bulk's places. Its cell has 7 atoms. θ-TaN has the structure of WC, and isn't the usual hexagonal phase, ε. Barrier films are mostly cubic or amorphous.", "method": "Plane-wave PAW DFT, with a dipole correction, a 16×16 k-mesh and 0.15 eV of Gaussian smearing, from which the energies are extrapolated to none. r²SCAN+rVV10 (cutoff 510 eV) chose the structures. PBEsol (510 eV), rev-vdW-DF2 (510 eV) and RPBE (510 eV) relaxed those again wherever they give a value, with no wider search. All are on r²SCAN+rVV10's lattice. In the DFT code each final energy had a search for lower electronic states with collinear spins, which doesn't try every magnetic order. There is no spin–orbit, zero-point or thermal term, and no vibrations were calculated. The free atom is in each method's lowest state, which needn't be the real atom's.", "search": "Each layer has one atom in the face's smallest cell. It was relaxed from several symmetric places on each of the lowest stacks so far. Each method then relaxed the best again from a shifted start with no symmetry, while the other places may be saddles. The face's smallest cell allows nothing with a longer period, such as a slightly denser or looser layer, a dislocation, a ripple, or an alloy or antiferromagnetic order within a layer, any of which could lie lower. The clean face is unreconstructed too, which favours wetting where the real one reconstructs.", "definitions": "A layer's energy is the best stack's with it less the best without it, for each atom, over the unstrained bulk metal. If the first is negative, a whole layer is lower than large islands on this bare surface, so the metal wets it in equilibrium. If it's positive, this pseudomorphic layer alone doesn't wet.", "known_errors": "This method missed our own mark against measurements. In r²SCAN+rVV10 the first layer's sign gave the observed growth in 29 of 35 pairs, and wrongly said 'wets' in 1 and 'does not wet' in 5, while guessing that metals alone are wetted gets 29. Most of the latter misses are cobalt's. Real growth needn't be in equilibrium, and no nitride or carbide was among those pairs. On twelve of their own faces, metals' layers, which should be zero, were within 0.04 eV of it (about 1% of their cohesive energies). The smallest cell can hold a layer that isn't stable. ", "doubts": ["Some of these results are doubtful; see the notes after them."], "layers'_energies_over_the_bulk_metal_eV": {"layer 1": {"r²SCAN+rVV10": -0.38, "PBEsol": -0.3, "rev-vdW-DF2": -0.36, "RPBE": -0.44}, "layer 2": {"r²SCAN+rVV10": 0.7, "PBEsol": 0.69, "rev-vdW-DF2": 0.61, "RPBE": 0.52}, "layer 3": {"r²SCAN+rVV10": 0.32, "PBEsol": 0.33, "rev-vdW-DF2": 0.27, "RPBE": 0.21}}, "agreement_on_the_sign": {"layer 1": "all 4 methods agree", "layer 2": "all 4 methods agree", "layer 3": "all 4 methods agree"}, "first_layer's_change_of_the_surface_energy_J_per_m2": {"r²SCAN+rVV10": -0.82, "PBEsol": -0.64, "rev-vdW-DF2": -0.78, "RPBE": -0.94}, "first_layer's_binding_against_free_atoms_eV": {"r²SCAN+rVV10": 7.05, "PBEsol": 8.06, "rev-vdW-DF2": 7.52, "RPBE": 6.41}, "free_atom's_unpaired_electrons": {"r²SCAN+rVV10": 4.0, "PBEsol": 4.0, "rev-vdW-DF2": 4.0, "RPBE": 4.0}, "bulk_metal_cohesive_energy_eV": {"r²SCAN+rVV10": 6.67, "PBEsol": 7.77, "rev-vdW-DF2": 7.16, "RPBE": 5.98}, "in_r²SCAN+rVV10": {"surface_cell_ang": [[2.537, -1.465], [0.0, 2.93]], "bulk_metal": "hcp, with a = 2.697 Å and c = 4.253 Å", "principal_strains_of_the_layers_percent": {"against its own hcp (0001)": [8.7, 8.7]}, "clean_slab": {"work_function_eV": 5.23}, "with 1 layer": {"neighbours_beneath_from_the_first_layer_up": ["3 Ta at 2.62 Å, and straight above N at a depth of 3.49 Å"], "top_layer's_other_places_over_this_one_eV": {"3 Ta at 2.60 Å": 0.18, "1 Ta at 2.37 Å, and straight above Ta at a depth of 2.37 Å": 1.25}, "bader_charges_from_the_first_layer_up_e": [-0.58], "Hirshfeld_moments_from_the_first_layer_up_muB": [0.0], "top_layer's_d_band_centre_within_-10_to_8_eV_of_the_Fermi_level_eV": -0.87, "work_function_eV": 4.26, "atoms_ang": ["Ta 0.000 0.000 2.000", "N 0.846 1.465 3.440", "Ta 0.000 0.000 4.880", "N 0.846 1.465 6.314", "Ta 0.000 0.000 7.768", "N 0.846 1.465 9.163", "Ta 0.000 0.000 10.663", "Ru 0.846 -1.465 12.658"]}, "with 2 layers": {"neighbours_beneath_from_the_first_layer_up": ["3 Ta at 2.79 Å, and straight above N at a depth of 3.69 Å", "3 Ru at 2.55 Å, and straight above Ta at a depth of 4.13 Å"], "bader_charges_from_the_first_layer_up_e": [-0.33, -0.09], "Hirshfeld_moments_from_the_first_layer_up_muB": [0.0, 0.0], "top_layer's_d_band_centre_within_-10_to_8_eV_of_the_Fermi_level_eV": -1.36, "work_function_eV": 4.55, "atoms_ang": ["Ta 0.000 0.000 2.000", "N 0.846 1.465 3.440", "Ta 0.000 0.000 4.880", "N 0.846 1.465 6.319", "Ta 0.000 0.000 7.768", "N 0.846 1.465 9.180", "Ta 0.000 0.000 10.654", "Ru 0.846 -1.465 12.868", "Ru 2.538 -4.395 14.781"]}, "with 3 layers": {"neighbours_beneath_from_the_first_layer_up": ["3 Ta at 2.79 Å, and straight above N at a depth of 3.69 Å", "3 Ru at 2.64 Å, and straight above Ta at a depth of 4.25 Å", "3 Ru at 2.54 Å, and straight above Ru at a depth of 3.92 Å"], "bader_charges_from_the_first_layer_up_e": [-0.44, 0.08, -0.07], "Hirshfeld_moments_from_the_first_layer_up_muB": [0.0, 0.0, 0.0], "top_layer's_d_band_centre_within_-10_to_8_eV_of_the_Fermi_level_eV": -1.47, "work_function_eV": 4.77, "atoms_ang": ["Ta 0.000 0.000 2.000", "N 0.846 1.465 3.440", "Ta 0.000 0.000 4.880", "N 0.846 1.465 6.318", "Ta 0.000 0.000 7.767", "N 0.846 1.465 9.180", "Ta 0.000 0.000 10.650", "Ru 0.846 -1.465 12.872", "Ru 2.538 -4.395 14.897", "Ru 3.383 -5.860 16.793"]}}, "notes_on_the_results": {"doubts": ["The clean slab is magnetic in r²SCAN+rVV10, which may be an artefact, and the energies there include whatever of that magnetism the metal quenches."]}, "run_times": ["r²SCAN+rVV10 relaxation of a clean slab (7 atoms): 147 s on 16 vCPUs (AMD EPYC).", "r²SCAN+rVV10 relaxation of whole layers, with the search for lower states, in the DFT code, 29 runs (8 to 10 atoms): 129 to 2,546 s each on 8 vCPUs (AMD EPYC, Intel Xeon).", "r²SCAN+rVV10 relaxation of whole layers from a shifted start, with no symmetry, in the DFT code, 3 runs (8 to 10 atoms): 149 to 257 s each on 8 vCPUs (AMD EPYC).", "PBEsol relaxation of a clean slab (7 atoms): 6 s on 16 vCPUs (AMD EPYC).", "PBEsol relaxation of whole layers, with the search for lower states, in the DFT code, 3 runs (8 to 10 atoms): 40 to 142 s each on 8 vCPUs (AMD EPYC).", "PBEsol relaxation of whole layers from a shifted start, with no symmetry, in the DFT code, 3 runs (8 to 10 atoms): 36 to 42 s each on 8 vCPUs (AMD EPYC).", "rev-vdW-DF2 relaxation of a clean slab (7 atoms): 6 s on 16 vCPUs (AMD EPYC).", "rev-vdW-DF2 relaxation of whole layers, with the search for lower states, in the DFT code, 3 runs (8 to 10 atoms): 45 to 139 s each on 8 vCPUs (AMD EPYC).", "rev-vdW-DF2 relaxation of whole layers from a shifted start, with no symmetry, in the DFT code, 3 runs (8 to 10 atoms): 40 to 53 s each on 8 vCPUs (AMD EPYC).", "RPBE relaxation of a clean slab (7 atoms): 6 s on 16 vCPUs (AMD EPYC).", "RPBE relaxation of whole layers, with the search for lower states, in the DFT code, 3 runs (8 to 10 atoms): 44 to 165 s each on 8 vCPUs (AMD EPYC).", "RPBE relaxation of whole layers from a shifted start, with no symmetry, in the DFT code, 3 runs (8 to 10 atoms): 27 to 53 s each on 8 vCPUs (AMD EPYC).", "r²SCAN+rVV10 single point of a clean slab, with the search for lower states, in the DFT code (7 atoms): 146 s on 16 vCPUs (AMD EPYC).", "r²SCAN+rVV10 states of a free atom in the DFT code (1 atoms): 43 s on 8 vCPUs (AMD EPYC).", "r²SCAN+rVV10 relaxation of a bulk metal in the DFT code (2 atoms): 17 s on 8 vCPUs (AMD EPYC).", "PBEsol single point of a clean slab, with the search for lower states, in the DFT code (7 atoms): 39 s on 16 vCPUs (AMD EPYC).", "PBEsol states of a free atom in the DFT code (1 atoms): 14 s on 8 vCPUs (AMD EPYC).", "PBEsol relaxation of a bulk metal in the DFT code (2 atoms): 10 s on 8 vCPUs (AMD EPYC).", "rev-vdW-DF2 single point of a clean slab, with the search for lower states, in the DFT code (7 atoms): 39 s on 16 vCPUs (AMD EPYC).", "rev-vdW-DF2 states of a free atom in the DFT code (1 atoms): 30 s on 8 vCPUs (AMD EPYC).", "rev-vdW-DF2 relaxation of a bulk metal in the DFT code (2 atoms): 11 s on 8 vCPUs (AMD EPYC).", "RPBE single point of a clean slab, with the search for lower states, in the DFT code (7 atoms): 40 s on 16 vCPUs (AMD EPYC).", "RPBE states of a free atom in the DFT code (1 atoms): 18 s on 8 vCPUs (AMD EPYC).", "RPBE relaxation of a bulk metal in the DFT code (2 atoms): 10 s on 8 vCPUs (AMD EPYC)."]}